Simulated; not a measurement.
{"property": "nucleation of a metal on a surface: a small cluster, flat against heaped", "metal": "Sn", "atoms": 4, "substrate": "monolayer MoSe₂", "series": ["Sn clusters on monolayer MoSe₂, by the number of atoms", "Clusters of 4 atoms on monolayer MoSe₂, by the metal", "Clusters of 4 Sn atoms, by the substrate"], "slab": "It's one free-standing layer. Its cell has 48 atoms.", "method": "Plane-wave PAW DFT in our DFT code, with a dipole correction, a 2×2 k-mesh and 0.03 eV of Gaussian smearing, from which the energies are extrapolated to none. r²SCAN+rVV10 (cutoff 450 eV) chose the structures. PBEsol (420 eV) and rev-vdW-DF2 (420 eV) relaxed those again wherever they give a value, with no wider search. Each of these has its own lattice constant. HSE06+D3(BJ) (420 eV) gives single points on r²SCAN+rVV10's structures. r²SCAN+rVV10 in VASP (600 eV) gives single points on r²SCAN+rVV10's structures, for which two starts of the spins were tried. In our DFT code each final energy had a search for lower electronic states with collinear spins, which doesn't try every magnetic order. There is no spin–orbit, zero-point or thermal term, and no vibrations were calculated. The free atom is in each method's lowest state, which needn't be the real atom's.", "search": "The learned potentials PET-MAD-S v1.6.0 and PET-OMat-S v1.0.0 (with D3) and a third one relaxed 450 random, grown and altered starts, and any that split or came within 4.3 Å of its periodic image was dropped. r²SCAN+rVV10 at 450 eV on a 1×1 k-mesh shifted off Γ began to relax 16 of their low structures, and went on with 10, of which 4 had the full settings. A potential also chose some of the relaxations' steps, but every structure here ends on DFT's own forces (at most 0.06 eV/Å, or 0.08 in the other relaxed methods).", "definitions": "A cluster is heaped if an atom sits on top of others, or stands over 1.2 Å above one and clearly further from the slab, so an upright one counts. Any other is called flat, and can be tilted, puckered or even three-dimensional. Either may be a saddle. One under which a bond of the slab has parted counts apart, as reacted. Reactions, alloying and defects weren't searched for. But for their difference, the energies are of the lower of flat and heaped, and a positive binding is a gain.", "known_errors": "This method missed our own marks against measurements. In r²SCAN+rVV10, dimers' binding on metals had a median error of 47% (0.09 eV; always guessing the measured median gives 34%), too strong in 6 of 14, with the right sign in 10 of 11 changes over 0.1 eV. Lone atoms' binding, nearly all on metals, had a median error of 26% (0.53 eV; always guessing the measured median gives 15%), too strong in 21 of 26, with the right sign in 48 of 62 changes over 0.1 eV. Whether the flat cluster of six is the lower gave the observed wetting in 50 of 59 pairs, and wrongly said 'wets' in 9 and 'does not wet' in 0, while guessing that metals alone are wetted gets 50. No nitride, silica or passivated face was among these. A search of twice the effort from another seed, on 25 random pairs of this sort, ended over 0.1 eV lower for 8 of 129 structures and as much higher for 1 (by at most 1.2 eV, or 11% of that one's binding against free atoms). It found 6 forms that the first hadn't, and missed 3. With a denser mesh (and a metal one layer thicker) or a wider sheet, the binding per atom of 12 clusters of four against free atoms moved by at most 0.09 eV (2%). Heaped less flat moved by at most 0.11 eV (10% of its mean size), but for one case whose new search missed the lowest heap, by 2.0 eV.", "doubts": ["Some of these results are doubtful; see the notes after them."], "note": "Its flat form's atoms differ in height by 1.0 Å, so that form isn't a level layer.", "energies_eV": {"binding per atom, against lone adatoms": {"r²SCAN+rVV10": 1.4, "PBEsol": 1.53, "rev-vdW-DF2": 1.41, "HSE06+D3(BJ)": 1.35}, "binding of the last atom, against a lone adatom": {"r²SCAN+rVV10": 2.16, "PBEsol": 2.23, "rev-vdW-DF2": 2.14}, "binding per atom, against free atoms": {"r²SCAN+rVV10": 2.52, "PBEsol": 2.66, "rev-vdW-DF2": 2.53, "HSE06+D3(BJ)": 2.68, "r²SCAN+rVV10 in VASP": 2.48}, "binding against two clusters, of 2 and 2 atoms": {"r²SCAN+rVV10": 2.43, "PBEsol": 2.33, "rev-vdW-DF2": 2.19, "HSE06+D3(BJ)": 2.15}}, "agreement_on_the_sign": {"binding per atom, against lone adatoms": "all 4 methods agree"}, "changes_of_form": ["Of the heaped structures that r²SCAN+rVV10 followed, 6 became flat. So the one that is given may be barely stable, or a saddle."], "structures_in_r²SCAN+rVV10": {"surface_cell_ang": [[13.22, 0.0], [6.61, 11.44]], "flat": {"shape": "planar", "raised_atoms": 0, "distances_between_neighbours_ang": [2.81, 2.81, 2.88, 2.88, 2.99], "each_atom's_nearest_in_the_slab_ang": ["Se 4.03", "Se 3.30", "Se 3.29", "Se 2.89"], "heights_over_the_clean_slab's_highest_atom_but_H_ang": [3.83, 3.21, 3.2, 2.86], "largest_move_of_a_slab_atom_but_H_ang": 0.02, "bader_charge_e": 0.21, "atoms'_Hirshfeld_moments_muB": [0.0, 0.0, 0.0, 0.0], "moment_of_the_cell_muB": 0.0, "highest_filled_and_lowest_empty_level_on_the_mesh_from_the_vacuum_eV": [-4.88, -4.04], "binding_within_the_cluster_lifted_off_and_frozen_eV": 9.08, "binding_of_that_frozen_cluster_to_the_slab_eV": 0.98, "distance_to_its_periodic_image_ang": 9.5, "atoms_from_its_middle_ang": ["Sn 2.02 -1.17 0.56", "Sn -0.72 -1.31 -0.07", "Sn 0.78 1.27 -0.07", "Sn -2.08 1.21 -0.42"], "nearest_slab_atoms_ang": ["Se -1.84 1.06 -3.29", "Se 1.48 1.07 -3.28", "Se -0.19 -1.82 -3.28"]}, "heaped": {"shape": "planar", "raised_atoms": 1, "distances_between_neighbours_ang": [2.7, 2.75, 2.76], "each_atom's_nearest_in_the_slab_ang": ["Se 3.14, Se 3.35", "Se 2.68", "Se 4.69", "Se 2.76"], "heights_over_the_clean_slab's_highest_atom_but_H_ang": [2.75, 2.61, 4.52, 2.63], "largest_move_of_a_slab_atom_but_H_ang": 0.05, "bader_charge_e": 0.47, "atoms'_Hirshfeld_moments_muB": [0.0, 0.0, 0.0, 0.0], "moment_of_the_cell_muB": 0.0, "highest_filled_and_lowest_empty_level_on_the_mesh_from_the_vacuum_eV": [-4.49, -4.09], "binding_within_the_cluster_lifted_off_and_frozen_eV": 7.0, "binding_of_that_frozen_cluster_to_the_slab_eV": 1.52, "distance_to_its_periodic_image_ang": 8.1, "atoms_from_its_middle_ang": ["Sn -0.68 -0.49 -0.37", "Sn -3.14 -1.72 -0.52", "Sn 1.10 0.53 1.39", "Sn 2.73 1.68 -0.50"], "nearest_slab_atoms_ang": ["Se -2.94 -1.55 -3.18", "Se 2.01 1.31 -3.14", "Se 0.35 -1.54 -3.14", "Se -1.29 1.31 -3.14"]}}, "states_in_HSE06+D3(BJ)": {"flat": {"moment_of_the_cell_muB": 0.0, "highest_filled_and_lowest_empty_level_on_the_mesh_from_the_vacuum_eV": [-4.93, -3.84]}, "heaped": {"moment_of_the_cell_muB": 0.0, "highest_filled_and_lowest_empty_level_on_the_mesh_from_the_vacuum_eV": [-4.5, -3.92]}, "clean slab": {"band_edges_from_the_vacuum_on_a_3x3_mesh_through_Gamma_eV": [-5.72, -3.81]}}, "lone_adatom": {"binding_against_the_free_atom_eV": {"r²SCAN+rVV10": 1.12, "PBEsol": 1.13, "rev-vdW-DF2": 1.12, "HSE06+D3(BJ)": 1.32}, "in_r²SCAN+rVV10": {"each_atom's_nearest_in_the_slab_ang": ["Se 2.65"], "heights_over_the_clean_slab's_highest_atom_but_H_ang": [2.61], "largest_move_of_a_slab_atom_but_H_ang": 0.04, "bader_charge_e": 0.25, "atoms'_Hirshfeld_moments_muB": [1.4], "moment_of_the_cell_muB": 2.0, "highest_filled_and_lowest_empty_level_on_the_mesh_from_the_vacuum_eV": [-4.61, -3.78]}}, "free_atom's_unpaired_electrons": {"r²SCAN+rVV10": 2.0, "PBEsol": 2.0, "rev-vdW-DF2": 2.0, "HSE06+D3(BJ)": 2.0, "r²SCAN+rVV10 in VASP": 2.0}, "clean_slab_in_r²SCAN+rVV10": {"band_edges_from_the_vacuum_on_a_3x3_mesh_through_Gamma_eV": [-5.58, -4.01]}, "other_runs": "Those of the lone adatom, the clean slab and the other references are in this pair's record of two atoms, and each smaller cluster's in its own.", "notes_on_the_results": {"doubts": ["With 4 Sn, a heaped structure that was about 0.9 eV lower on the rough settings didn't keep that form as it was relaxed further. So the heaped one that is left lies high, and the energies that would rest on it are left out.", "The program questioned the state or energy of the free atom in PBEsol (fractionally_occupied_shell) and the free atom in rev-vdW-DF2 (fractionally_occupied_shell)."]}, "run_times": ["relaxations with a learned potential, and not DFT, 5 runs (52 atoms): 1 to 9 s each on one shared H100.", "search for a cluster's structures on the learned potential PET-MAD-S v1.6.0 (52 atoms): 124 s on 8 vCPUs (Intel Xeon).", "search for a cluster's structures on the learned potential PET-OMat-S v1.0.0 (52 atoms): 261 s on 8 vCPUs (AMD EPYC).", "r²SCAN+rVV10 points of a first look at a cluster, in our DFT code, 6 runs (52 atoms): 11 to 16 s each on one H100.", "r²SCAN+rVV10 points of a first look at a cluster (first steps chosen on PET-MAD-S v1.6.0, corrected to them), in our DFT code, 5 runs (52 atoms): 17 to 40 s each on one H100.", "r²SCAN+rVV10 points of a first look at a cluster (first steps chosen on PET-OMat-S v1.0.0, corrected to them), in our DFT code, 5 runs (52 atoms): 16 to 30 s each on one H100.", "r²SCAN+rVV10 points that relax a cluster, in our DFT code, 4 runs (52 atoms): 8 to 49 s each on one H100.", "r²SCAN+rVV10 points that relax a cluster (first steps chosen on PET-OMat-S v1.0.0, corrected to them), in our DFT code, 3 runs (52 atoms): 21 to 46 s each on one H100.", "r²SCAN+rVV10 points that relax a cluster (first steps chosen on PET-MAD-S v1.6.0, corrected to them), in our DFT code, 3 runs (52 atoms): 24 to 49 s each on one H100.", "r²SCAN+rVV10 points that relax a cluster, with the search for lower states, in our DFT code, 4 runs (52 atoms): 23 to 73 s each on one H100.", "r²SCAN+rVV10 points that relax a cluster, with the search for lower states (first steps chosen on PET-OMat-S v1.0.0, corrected to them), in our DFT code (52 atoms): 36 s on one H100.", "PBEsol points that relax a cluster, with the search for lower states, in our DFT code (52 atoms): 19 s on one H100.", "rev-vdW-DF2 points that relax a cluster, with the search for lower states, in our DFT code (52 atoms): 17 s on one H100.", "HSE06+D3(BJ) single point of a cluster on its slab, with the search for lower states, in our DFT code, 2 runs (52 atoms): 44 to 60 s each on one H100.", "r²SCAN+rVV10 single points of a cluster lifted off its slab, with the search for lower states, in our DFT code, 2 runs (4 atoms): 10 s each on one H100.", "PBEsol points that relax a cluster, with the search for lower states (first steps chosen on PET-OMat-S v1.0.0, corrected to them), in our DFT code (52 atoms): 21 s on one H100.", "rev-vdW-DF2 points that relax a cluster, with the search for lower states (first steps chosen on PET-OMat-S v1.0.0, corrected to them), in our DFT code (52 atoms): 25 s on one H100."]}